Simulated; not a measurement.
{"material": "P-3m1 SiTe₂(0001) on P-3m1 PtS₂(0001)", "family": "metals on semiconductors and insulators", "design": {"substrate": "PtS2", "film": "SiTe2", "fit": 1}, "method": "One abrupt interface between two stoichiometric slabs in vacuum, at 0 K, with the film strained to the substrate. Indices are on the axes of each space group's standard setting. Each crystal was relaxed beforehand in r²SCAN+rVV10 in VASP. The learned potential PET-MAD ranked its faces and endings, and with D3 chose the arrangement, and but for magnetic metals and some other magnets set the film's thinning and inner displacements and each slab's far face, which DFT holds as they are. r²SCAN+rVV10 in our DFT code (PAW, 480 eV, dipole correction) relaxed up to 6 Å on each side of the interface, and the same atoms of each slab alone, for up to three pairs of endings. The values are those of the pair with the highest work of separation less the cost of its two cuts, which is the potential's less what the bare slabs gain in DFT. Band edges are those of the unstrained bulk crystals in HSE06, plus any spin–orbit shift from r²SCAN in VASP, lined up by the atoms' potentials in each slab's middle, and followed to the interface along any field there.", "check_against_measurements": {"summary": "The barriers were compared with published measurements on 249 pairs, whatever face was measured and with a pair's two barriers related by its measured gap, and were 0.45 eV off for electrons and 0.53 for holes (root mean square), with the largest misses on wide gaps. Their differences between two substrates under one metal beat predicting none, though for electrons only narrowly without the gaps of over 5 eV, but those between two metals on one substrate didn't: they were 0.44 eV off against 0.38, though 70% of those measured at 0.2 eV or more had the right sign. The works were compared with those of 62 pairs, mostly from liquid drops on ceramics or glass and then raised by 28% (the median by which the solid metals' calculated surface energies exceed their liquids' measured surface tensions), and were 0.76 J/m² too high on average, most of all on nitrides, SiC and diamond, and their differences were worse than predicting none (1.04 against 0.54 J/m²). The dipole is unchecked. Where two metals' barriers were calculated to differ by 0.65 eV or more, the measured difference was typically a third of that, so a ranking of metals is the calculation's, and may not hold in real contacts. The 25 electron barriers that were calculated at 0.6 eV or less, with 1.5 eV or more for holes, were 0.5 eV too low on average. About a fifth of the library was added after this comparison: most of its magnets, ordered alloys and semimetals, every crystal of over 24 atoms, and those with Pr, Nd or a noble gas. Eleven electron barriers with those metals, seven of them Cr's, were then 0.77 eV off, or 0.43 without Cr on BN, which was 2.2 eV too low. Three more were stopped unfinished.", "properties": {"electron barrier": {"bar": "missed, with an error in a change of substrate of 0.63 eV, against a bar of 0.40 and 1.31 for predicting no change", "least_change_taken_as_resolved": "0.65 eV"}, "hole barrier": {"bar": "missed, with an error in a change of substrate of 0.80 eV, against a bar of 0.40 and 1.71 for predicting no change", "least_change_taken_as_resolved": "0.8 eV"}}, "failed": {"a barrier's change between two metals on one substrate": "an error of 0.44 eV, against a bar of 0.40 and 0.38 for predicting no change", "work of separation": "an error in a change of 1.04 J/m², against a bar of 0.45 and 0.54 for predicting no change"}}, "known_limit": "Against measurements of liquid metals on crystals with a gap, this method's works of separation did worse than predicting no change. They are those of ideal, clean faces, and can be many times the measured ones, above all on diamond, SiC and nitrides.", "warnings": ["Nothing tests how far the two crystals would react in time, or whether this interface could be grown. Other faces, endings or oxygen contents can give very different values."], "substrate": {"formula": "PtS2", "space_group": "P-3m1", "lattice_lengths_A": [3.556, 3.556, 5.094], "face": "(0001)", "cells_in_the_ending": 1, "outer_planes_before_relaxing": "S, Pt at 1.2 Å, S at 2.5 Å", "on_the_relaxed_bare_face": "each element's outermost atom lies at a depth of 0.0 Å for S and 1.2 Å for Pt", "hse06_gap_eV": 1.2, "r2scan_rvv10_gap_without_spin_orbit_coupling_eV": 0.73, "spin_orbit_coupling_included": true, "bare_ionisation_energy_eV": 5.98, "bare_electron_affinity_eV": 4.78}, "film": {"formula": "SiTe2", "space_group": "P-3m1", "lattice_lengths_A": [3.786, 3.786, 6.783], "face": "(0001)", "cells_in_the_ending": 1, "outer_planes_before_relaxing": "Te, Si at 1.6 Å", "on_the_relaxed_bare_face": "each element's outermost atom lies at a depth of 0.0 Å for Te and 1.6 Å for Si", "note": "The lattice lengths are the unstrained crystal's, and the bare levels the strained film's.", "bare_work_function_eV": 4.79}, "fit": "12 cells of SiTe₂(0001) on 13 of PtS₂(0001), with [1-100] along [7-5-20], in 142.4 Å² and 267 atoms; the film is strained by −2.2% and −2.2% in the plane and +2.3% along its normal", "values": {"electron_barrier_eV": 0.38, "hole_barrier_eV": 0.82, "work_of_separation_J_per_m2": 0.29, "shortest_distance_across_A": 3.57, "interface_dipole_eV": -0.38}, "standard_errors": {}, "definitions": {"electron_barrier_eV": "The substrate's conduction edge less the Fermi level.", "hole_barrier_eV": "The Fermi level less the substrate's valence edge.", "work_of_separation_J_per_m2": "The energy to part the interface into two relaxed slabs, with the film still strained.", "shortest_distance_across_A": "The shortest distance between an atom of the substrate and one of the film.", "interface_dipole_eV": "How far joining raises the film's levels against the substrate's, from where a common vacuum level puts them."}, "search": ["the learned potential PET-MAD, with D3's dispersion, relaxed 32 placings, and has a work of separation of 0.29 J/m² for this one", "PtS₂ ends, before relaxing and in one cell of its face, in S, Pt at 1.2 Å, S at 2.5 Å", "SiTe₂ ends, before relaxing and in one cell of its face, in Te, Si at 1.6 Å"], "other_endings": [], "bonding": "shortest distance across 3.57 Å (Te–S, the film's atom first); contacts within 1.17 times their covalent radii and 0.7 Å of both atoms' shortest: none", "structure": {"cell_A": [[-3.556, 12.319, 0.0], [-8.89, -9.239, 0.0], [0.0, 0.0, 50.4]], "symbols": "S Pt S S Pt S S Pt S S Pt S S Pt S S Pt S S Pt S S Pt S S Pt S S Pt S S Pt S S Pt S S Pt S S Pt S S Pt S S Pt S S Pt S S Pt S S Pt S S Pt S S Pt S S Pt S S Pt S S Pt S S Pt S S Pt S S Pt S S Pt S S Pt S S Pt S S Pt S S Pt S S Pt S S Pt S S Pt S S Pt S S Pt S S Pt S S Pt S S Pt S S Pt S S Pt S S Pt S S Pt S S Pt S S Pt S S Pt S S Pt S S Pt S S Pt S S Pt S S Pt S S Pt S S Pt S S Pt S S Pt S S Pt S S Pt S S Pt S S Pt S S Pt S S Pt S S Pt S S Pt S S Pt S Te Si Te Te Si Te Te Si Te Te Si Te Te Si Te Te Si Te Te Si Te Te Si Te Te Si Te Te Si Te Te Si Te Te Si Te Te Si Te Te Si Te Te Si Te Te Si Te Te Si Te Te Si Te Te Si Te Te Si Te Te Si Te Te Si Te Te Si Te Te Si Te", "substrate_atoms": 195, "positions_from_the_learned_potential_A": [[-5.34, -5.14, 7.12], [-7.12, -6.17, 8.35], [-7.12, -4.11, 9.57], [-5.33, -5.13, 12.2], [-7.11, -6.16, 13.43], [-7.11, -4.11, 14.65], [-5.33, -5.13, 17.29], [-7.11, -6.16, 18.52], [-7.11, -4.11, 19.74], [-5.33, -5.13, 22.39], [-7.11, -6.16, 23.61], [-7.11, -4.11, 24.84], [-5.34, -5.12, 27.46], [-7.12, -6.14, 28.69], [-7.09, -4.09, 29.93], [-7.12, -2.06, 7.12], [-8.89, -3.09, 8.35], [-8.89, -1.03, 9.57], [-7.11, -2.05, 12.2], [-8.89, -3.08, 13.43], [-8.89, -1.03, 14.65], [-7.11, -2.05, 17.29], [-8.89, -3.08, 18.52], [-8.89, -1.03, 19.74], [-7.11, -2.05, 22.39], [-8.89, -3.08, 23.61], [-8.89, -1.03, 24.84], [-7.12, -2.05, 27.51], [-8.89, -3.08, 28.73], [-8.89, -1.03, 29.98], [-8.89, 1.02, 7.12], [-10.67, -0.01, 8.35], [-10.67, 2.05, 9.57], [-8.89, 1.03, 12.2], [-10.67, -0.0, 13.43], [-10.67, 2.05, 14.65], [-8.89, 1.03, 17.29], [-10.67, -0.0, 18.52], [-10.67, 2.05, 19.74], [-8.89, 1.03, 22.39], [-10.67, -0.0, 23.61], [-10.67, 2.05, 24.84], [-8.89, 1.02, 27.52], [-10.66, -0.0, 28.74], [-10.67, 2.07, 29.95], [-3.56, -2.06, 7.12], [-5.34, -3.09, 8.35], [-5.34, -1.03, 9.57], [-3.56, -2.05, 12.2], [-5.33, -3.08, 13.43], [-5.33, -1.03, 14.65], [-3.56, -2.05, 17.29], [-5.33, -3.08, 18.52], [-5.33, -1.03, 19.74], [-3.56, -2.05, 22.39], [-5.33, -3.08, 23.61], [-5.33, -1.03, 24.84], [-3.54, -2.05, 27.49], [-5.32, -3.08, 28.7], [-5.31, -1.03, 29.95], [-5.34, 1.02, 7.12], [-7.12, -0.01, 8.35], [-7.12, 2.05, 9.57], [-5.33, 1.03, 12.2], [-7.11, 0.0, 13.43], [-7.11, 2.05, 14.65], [-5.33, 1.03, 17.29], [-7.11, 0.0, 18.52], [-7.11, 2.05, 19.74], [-5.33, 1.03, 22.39], [-7.11, 0.0, 23.61], [-7.11, 2.05, 24.84], [-5.33, 1.0, 27.5], [-7.11, -0.01, 28.73], [-7.13, 2.06, 29.94], [-7.12, 4.1, 7.12], [-8.89, 3.07, 8.35], [-8.89, 5.13, 9.57], [-7.11, 4.11, 12.2], [-8.89, 3.08, 13.43], [-8.89, 5.13, 14.65], [-7.11, 4.11, 17.29], [-8.89, 3.08, 18.52], [-8.89, 5.13, 19.74], [-7.11, 4.11, 22.39], [-8.89, 3.08, 23.61], [-8.89, 5.13, 24.84], [-7.12, 4.09, 27.47], [-8.9, 3.08, 28.7], [-8.89, 5.16, 29.9], [-1.78, 1.02, 7.12], [-3.56, -0.01, 8.35], [-3.56, 2.05, 9.57], [-1.78, 1.03, 12.2], [-3.56, 0.0, 13.43], [-3.56, 2.05, 14.65], [-1.78, 1.03, 17.29], [-3.56, 0.0, 18.52], [-3.56, 2.05, 19.74], [-1.78, 1.03, 22.39], [-3.56, 0.0, 23.61], [-3.56, 2.05, 24.84], [-1.77, 1.03, 27.49], [-3.54, -0.01, 28.72], [-3.57, 2.04, 29.95], [-3.56, 4.1, 7.12], [-5.34, 3.07, 8.35], [-5.34, 5.13, 9.57], [-3.56, 4.11, 12.2], [-5.33, 3.08, 13.43], [-5.33, 5.13, 14.65], [-3.56, 4.11, 17.29], [-5.33, 3.08, 18.52], [-5.33, 5.13, 19.74], [-3.56, 4.11, 22.39], [-5.33, 3.08, 23.61], [-5.33, 5.13, 24.84], [-3.56, 4.09, 27.49], [-5.34, 3.06, 28.7], [-5.36, 5.12, 29.9], [-5.34, 7.18, 7.12], [-7.12, 6.15, 8.35], [-7.12, 8.21, 9.57], [-5.33, 7.19, 12.2], [-7.11, 6.16, 13.43], [-7.11, 8.21, 14.65], [-5.33, 7.19, 17.29], [-7.11, 6.16, 18.52], [-7.11, 8.21, 19.74], [-5.33, 7.19, 22.39], [-7.11, 6.16, 23.61], [-7.11, 8.21, 24.84], [-5.32, 7.18, 27.47], [-7.11, 6.16, 28.66], [-7.09, 8.2, 29.9], [-10.67, 4.1, 7.12], [-3.56, 12.31, 8.35], [-8.89, -7.19, 9.57], [-10.67, 4.11, 12.2], [0.0, 0.0, 13.43], [-8.89, -7.19, 14.65], [-10.67, 4.11, 17.29], [0.0, 0.0, 18.52], [-8.89, -7.19, 19.74], [-10.67, 4.11, 22.39], [0.0, 0.0, 23.61], [-8.89, -7.19, 24.84], [-10.68, 4.12, 27.49], [-8.89, -9.23, 28.72], [-8.89, -7.17, 29.95], [-8.89, -5.14, 7.12], [-1.78, 3.07, 8.35], [-1.78, 5.13, 9.57], [-8.89, -5.13, 12.2], [-1.78, 3.08, 13.43], [-1.78, 5.13, 14.65], [-8.89, -5.13, 17.29], [-1.78, 3.08, 18.52], [-1.78, 5.13, 19.74], [-8.89, -5.13, 22.39], [-1.78, 3.08, 23.61], [-1.78, 5.13, 24.84], [-8.91, -5.12, 27.5], [-1.79, 3.08, 28.72], [-1.79, 5.12, 29.95], [-10.67, -2.06, 7.12], [-3.56, 6.15, 8.35], [-3.56, 8.21, 9.57], [-10.67, -2.05, 12.2], [-3.56, 6.16, 13.43], [-3.56, 8.21, 14.65], [-10.67, -2.05, 17.29], [-3.56, 6.16, 18.52], [-3.56, 8.21, 19.74], [-10.67, -2.05, 22.39], [-3.56, 6.16, 23.61], [-3.56, 8.21, 24.84], [-10.66, -2.05, 27.51], [-3.56, 6.15, 28.7], [-3.55, 8.19, 29.94], [-3.56, 10.26, 7.12], [-5.34, 9.23, 8.35], [-1.78, -1.03, 9.57], [-3.56, 10.27, 12.2], [-5.33, 9.24, 13.43], [-1.78, -1.03, 14.65], [-3.56, 10.27, 17.29], [-5.33, 9.24, 18.52], [-1.78, -1.03, 19.74], [-3.56, 10.27, 22.39], [-5.33, 9.24, 23.61], [-1.78, -1.03, 24.84], [-3.53, 10.27, 27.5], [-5.31, 9.23, 28.7], [-1.76, -1.04, 29.95], [-6.15, -3.57, 43.28], [-8.23, -3.06, 41.64], [-7.63, -5.1, 39.99], [-6.17, -3.55, 36.62], [-8.21, -3.04, 34.92], [-7.62, -5.15, 33.32], [-1.71, 1.05, 43.28], [-3.78, 1.56, 41.64], [-3.18, -0.48, 39.99], [-1.7, 1.06, 36.6], [-3.76, 1.6, 34.94], [-3.21, -0.46, 33.3], [-2.6, -2.54, 43.28], [-4.67, -2.03, 41.64], [-4.07, -4.08, 39.99], [-2.6, -2.51, 36.63], [-4.67, -2.0, 34.97], [-4.1, -4.08, 33.38], [-7.04, 6.18, 43.28], [-5.56, -5.62, 41.64], [-8.52, 4.65, 39.99], [-7.03, 6.19, 36.66], [-5.55, -5.61, 35.02], [-8.48, 4.64, 33.37], [-7.04, -7.16, 43.28], [-9.12, -6.65, 41.64], [-8.52, -8.7, 39.99], [-7.04, -7.18, 36.62], [-9.1, -6.65, 34.94], [-8.51, -8.71, 33.3], [-11.49, 1.56, 43.28], [-1.12, -1.0, 41.64], [-4.07, 9.27, 39.99], [-11.48, 1.56, 36.59], [-1.12, -0.98, 34.94], [-4.11, 9.31, 33.31], [-3.48, 7.21, 43.28], [-5.56, 7.72, 41.64], [-4.96, 5.67, 39.99], [-3.45, 7.24, 36.61], [-5.55, 7.75, 35.01], [-4.95, 5.73, 33.36], [-7.93, 2.59, 43.28], [-10.01, 3.1, 41.64], [-9.41, 1.05, 39.99], [-7.92, 2.58, 36.61], [-9.99, 3.1, 34.95], [-9.38, 1.07, 33.28], [-8.82, -1.0, 43.28], [-10.9, -0.49, 41.64], [-10.3, -2.54, 39.99], [-8.81, -0.99, 36.57], [-10.88, -0.47, 34.91], [-10.3, -2.52, 33.28], [-9.71, -4.6, 43.28], [-2.89, 5.16, 41.64], [-2.3, 3.11, 39.99], [-9.69, -4.59, 36.6], [-2.86, 5.18, 34.95], [-2.27, 3.13, 33.3], [-4.37, 3.62, 43.28], [-6.45, 4.13, 41.64], [-5.85, 2.08, 39.99], [-4.33, 3.63, 36.62], [-6.42, 4.15, 35.0], [-5.81, 2.12, 33.31], [-5.26, 0.02, 43.28], [-7.34, 0.54, 41.64], [-6.74, -1.51, 39.99], [-5.27, 0.05, 36.6], [-7.32, 0.56, 34.92], [-6.75, -1.52, 33.29]], "relaxed_positions_A": [[-5.34, -5.14, 7.12], [-7.12, -6.17, 8.35], [-7.12, -4.11, 9.57], [-5.33, -5.13, 12.2], [-7.11, -6.16, 13.43], [-7.11, -4.11, 14.65], [-5.33, -5.13, 17.29], [-7.11, -6.16, 18.52], [-7.11, -4.11, 19.74], [-5.33, -5.13, 22.39], [-7.11, -6.16, 23.61], [-7.11, -4.11, 24.84], [-5.34, -5.12, 27.45], [-7.12, -6.15, 28.68], [-7.1, -4.1, 29.92], [-7.12, -2.06, 7.12], [-8.89, -3.09, 8.35], [-8.89, -1.03, 9.57], [-7.11, -2.05, 12.2], [-8.89, -3.08, 13.43], [-8.89, -1.03, 14.65], [-7.11, -2.05, 17.29], [-8.89, -3.08, 18.52], [-8.89, -1.03, 19.74], [-7.11, -2.05, 22.39], [-8.89, -3.08, 23.61], [-8.89, -1.03, 24.84], [-7.12, -2.05, 27.48], [-8.89, -3.08, 28.71], [-8.89, -1.03, 29.95], [-8.89, 1.02, 7.12], [-10.67, -0.01, 8.35], [-10.67, 2.05, 9.57], [-8.89, 1.03, 12.2], [-10.67, 0.0, 13.43], [-10.67, 2.05, 14.65], [-8.89, 1.03, 17.29], [-10.67, 0.0, 18.52], [-10.67, 2.05, 19.74], [-8.89, 1.03, 22.39], [-10.67, 0.0, 23.61], [-10.67, 2.05, 24.84], [-8.89, 1.02, 27.49], [-10.66, 0.0, 28.71], [-10.67, 2.06, 29.94], [-3.56, -2.06, 7.12], [-5.34, -3.09, 8.35], [-5.34, -1.03, 9.57], [-3.56, -2.05, 12.2], [-5.33, -3.08, 13.43], [-5.33, -1.03, 14.65], [-3.56, -2.05, 17.29], [-5.33, -3.08, 18.52], [-5.33, -1.03, 19.74], [-3.56, -2.05, 22.39], [-5.33, -3.08, 23.61], [-5.33, -1.03, 24.84], [-3.54, -2.05, 27.46], [-5.33, -3.08, 28.68], [-5.32, -1.03, 29.93], [-5.34, 1.02, 7.12], [-7.12, -0.01, 8.35], [-7.12, 2.05, 9.57], [-5.33, 1.03, 12.2], [-7.11, 0.0, 13.43], [-7.11, 2.05, 14.65], [-5.33, 1.03, 17.29], [-7.11, 0.0, 18.52], [-7.11, 2.05, 19.74], [-5.33, 1.03, 22.39], [-7.11, 0.0, 23.61], [-7.11, 2.05, 24.84], [-5.33, 1.01, 27.48], [-7.11, -0.0, 28.71], [-7.12, 2.06, 29.93], [-7.12, 4.1, 7.12], [-8.89, 3.07, 8.35], [-8.89, 5.13, 9.57], [-7.11, 4.11, 12.2], [-8.89, 3.08, 13.43], [-8.89, 5.13, 14.65], [-7.11, 4.11, 17.29], [-8.89, 3.08, 18.52], [-8.89, 5.13, 19.74], [-7.11, 4.11, 22.39], [-8.89, 3.08, 23.61], [-8.89, 5.13, 24.84], [-7.12, 4.09, 27.46], [-8.89, 3.08, 28.69], [-8.89, 5.15, 29.9], [-1.78, 1.02, 7.12], [-3.56, -0.01, 8.35], [-3.56, 2.05, 9.57], [-1.78, 1.03, 12.2], [-3.56, 0.0, 13.43], [-3.56, 2.05, 14.65], [-1.78, 1.03, 17.29], [-3.56, 0.0, 18.52], [-3.56, 2.05, 19.74], [-1.78, 1.03, 22.39], [-3.56, 0.0, 23.61], [-3.56, 2.05, 24.84], [-1.77, 1.03, 27.47], [-3.55, -0.0, 28.69], [-3.56, 2.05, 29.93], [-3.56, 4.1, 7.12], [-5.34, 3.07, 8.35], [-5.34, 5.13, 9.57], [-3.56, 4.11, 12.2], [-5.33, 3.08, 13.43], [-5.33, 5.13, 14.65], [-3.56, 4.11, 17.29], [-5.33, 3.08, 18.52], [-5.33, 5.13, 19.74], [-3.56, 4.11, 22.39], [-5.33, 3.08, 23.61], [-5.33, 5.13, 24.84], [-3.56, 4.1, 27.47], [-5.34, 3.07, 28.68], [-5.35, 5.13, 29.9], [-5.34, 7.18, 7.12], [-7.12, 6.15, 8.35], [-7.12, 8.21, 9.57], [-5.33, 7.19, 12.2], [-7.11, 6.16, 13.43], [-7.11, 8.21, 14.65], [-5.33, 7.19, 17.29], [-7.11, 6.16, 18.52], [-7.11, 8.21, 19.74], [-5.33, 7.19, 22.39], [-7.11, 6.16, 23.61], [-7.11, 8.21, 24.84], [-5.32, 7.19, 27.45], [-7.11, 6.16, 28.65], [-7.1, 8.21, 29.89], [-10.67, 4.1, 7.12], [-3.56, 12.31, 8.35], [-8.89, -7.19, 9.57], [-10.67, 4.11, 12.2], [0.0, 0.0, 13.43], [-8.89, -7.19, 14.65], [-10.67, 4.11, 17.29], [0.0, 0.0, 18.52], [-8.89, -7.19, 19.74], [-10.67, 4.11, 22.39], [0.0, 0.0, 23.61], [-8.89, -7.19, 24.84], [-10.67, 4.11, 27.47], [-8.89, -9.23, 28.7], [-8.89, -7.17, 29.93], [-8.89, -5.14, 7.12], [-1.78, 3.07, 8.35], [-1.78, 5.13, 9.57], [-8.89, -5.13, 12.2], [-1.78, 3.08, 13.43], [-1.78, 5.13, 14.65], [-8.89, -5.13, 17.29], [-1.78, 3.08, 18.52], [-1.78, 5.13, 19.74], [-8.89, -5.13, 22.39], [-1.78, 3.08, 23.61], [-1.78, 5.13, 24.84], [-8.9, -5.12, 27.48], [-1.78, 3.08, 28.69], [-1.79, 5.13, 29.93], [-10.67, -2.06, 7.12], [-3.56, 6.15, 8.35], [-3.56, 8.21, 9.57], [-10.67, -2.05, 12.2], [-3.56, 6.16, 13.43], [-3.56, 8.21, 14.65], [-10.67, -2.05, 17.29], [-3.56, 6.16, 18.52], [-3.56, 8.21, 19.74], [-10.67, -2.05, 22.39], [-3.56, 6.16, 23.61], [-3.56, 8.21, 24.84], [-10.66, -2.05, 27.49], [-3.56, 6.15, 28.68], [-3.56, 8.2, 29.92], [-3.56, 10.26, 7.12], [-5.34, 9.23, 8.35], [-1.78, -1.03, 9.57], [-3.56, 10.27, 12.2], [-5.33, 9.24, 13.43], [-1.78, -1.03, 14.65], [-3.56, 10.27, 17.29], [-5.33, 9.24, 18.52], [-1.78, -1.03, 19.74], [-3.56, 10.27, 22.39], [-5.33, 9.24, 23.61], [-1.78, -1.03, 24.84], [-3.54, 10.27, 27.48], [-5.32, 9.24, 28.68], [-1.76, -1.03, 29.93], [-6.26, -3.53, 43.48], [-8.34, -3.02, 41.84], [-7.74, -5.07, 40.19], [-6.18, -3.54, 36.65], [-8.21, -3.04, 34.99], [-7.59, -5.12, 33.38], [-1.81, 1.09, 43.48], [-3.89, 1.6, 41.84], [-3.29, -0.45, 40.19], [-1.72, 1.07, 36.62], [-3.77, 1.58, 34.98], [-3.17, -0.48, 33.36], [-2.7, -2.51, 43.48], [-4.78, -1.99, 41.84], [-4.18, -4.04, 40.19], [-2.61, -2.5, 36.65], [-4.67, -2.01, 35.01], [-4.06, -4.09, 33.42], [-7.15, 6.22, 43.48], [-5.67, -5.59, 41.84], [-8.63, 4.68, 40.19], [-7.04, 6.2, 36.69], [-5.55, -5.61, 35.05], [-8.46, 4.65, 33.41], [-7.15, -7.13, 43.48], [-9.23, -6.61, 41.84], [-8.63, -8.66, 40.19], [-7.06, -7.16, 36.65], [-9.1, -6.64, 34.99], [-8.48, -8.7, 33.36], [-11.59, 1.6, 43.48], [-1.22, -0.97, 41.84], [-4.18, 9.3, 40.19], [-11.49, 1.58, 36.63], [-1.1, -0.99, 34.98], [-4.06, 9.28, 33.37], [-3.59, 7.25, 43.48], [-5.67, 7.76, 41.84], [-5.07, 5.71, 40.19], [-3.47, 7.24, 36.65], [-5.55, 7.74, 35.05], [-4.93, 5.7, 33.41], [-8.04, 2.63, 43.48], [-10.12, 3.14, 41.84], [-9.52, 1.09, 40.19], [-7.94, 2.59, 36.65], [-9.99, 3.11, 35.0], [-9.37, 1.07, 33.35], [-8.93, -0.97, 43.48], [-11.0, -0.45, 41.84], [-10.41, -2.5, 40.19], [-8.83, -0.98, 36.62], [-10.88, -0.47, 34.98], [-10.27, -2.53, 33.35], [-9.82, -4.56, 43.48], [-3.0, 5.19, 41.84], [-2.4, 3.14, 40.19], [-9.71, -4.58, 36.62], [-2.87, 5.18, 35.0], [-2.26, 3.12, 33.35], [-4.48, 3.65, 43.48], [-6.56, 4.17, 41.84], [-5.96, 2.12, 40.19], [-4.36, 3.63, 36.64], [-6.43, 4.15, 35.04], [-5.81, 2.1, 33.37], [-5.37, 0.06, 43.48], [-7.45, 0.57, 41.84], [-6.85, -1.48, 40.19], [-5.28, 0.05, 36.62], [-7.32, 0.55, 34.98], [-6.72, -1.52, 33.36]], "largest_force_eV_per_A": 0.026}, "run_times": ["structure search with the learned potential PET-MAD and D3 (267 atoms): 618 s on 16 vCPUs (AMD EPYC).", "r²SCAN+rVV10 potentials and edges of a bulk crystal in our DFT code (3 atoms): 4 s on 16 vCPUs (AMD EPYC).", "HSE06 band edges of a bulk crystal in our DFT code (3 atoms): 6 s on 16 vCPUs (Intel Xeon).", "r²SCAN+rVV10 relaxation of a slab in our DFT code, 3 runs (72 to 267 atoms): 118 to 1,530 s each on 16 vCPUs (AMD EPYC, Intel Xeon).", "r²SCAN+rVV10 single point of a slab in our DFT code, 2 runs (195 to 267 atoms): 393 to 607 s each on 60 vCPUs (AMD EPYC, Intel Xeon).", "r²SCAN+rVV10 single point of a slab in our DFT code (72 atoms): 103 s on 16 vCPUs (AMD EPYC)."]}